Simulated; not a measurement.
{"formula": "Ca6N2Se3", "space_group": "R-3c", "property": "lattice thermal conductivity", "of": {"temperature_K": 300}, "method": {"name": "the phonons' Boltzmann equation with three-phonon, four-phonon and isotope scattering, and wave-like tunnelling between branches, on forces from r²SCAN", "program": "The DFT code, phono3py 4.13 and FourPhonon 1.3, with our own scripts for the force constants", "known_error": "In our test of r²SCAN near 300 K on 44 crystals that are bonded in three dimensions, it lay typically 13% above single crystals' measured values and 50% above polycrystals', and one in ten was off by a factor of 2."}, "notes": ["The crystal is taken as perfectly ordered, and any mixing of its elements on one kind of site, as in a solid solution, would usually lower the conductivity, and greatly if their masses differ widely.", "The conductivity is a mean over directions, for the perfect lattice as it is at 0 K, whether or not that survives to this temperature.", "The force constants were fitted to the forces in 64 randomly displaced supercells, with Born charges found by perturbation theory with r²SCAN.", "The strongest bonds set the cubic forces' share, which says little of a loosely held atom.", "The carriers' medians are weighted by the heat that each mode carries, and that of the free path needn't be the product of the other two. These medians follow whichever modes still carry the heat, so more scattering can raise them.", "Branches are counted from the lowest at each wavevector.", "The phonons' mesh has 375 wavevectors, and a listed mode's share of the heat is that of all its equivalent wavevectors together. The modes nearest Γ also stand for the longer waves that the mesh misses, so their shares, and those of the lowest frequencies, depend on the mesh.", "Tunnelling between branches is in the conductivity, and is left out of the shares of the heat and of the medians.", "Wavevectors q are in the reciprocal axes of the conventional cell.", "The remaining notes are on the crystal's structure and ground state.", "The gap in r²SCAN is typically 20 to 30% too narrow, by our tests."], "structure": {"cell": {"a": 11.372, "c": 12.855}, "sites": [["Ca", "36f", 0.0219, 0.1667, 0.3822], ["N", "6a", 0, 0, 0.25], ["N", "6b", 0, 0, 0], ["Se", "18e", 0.3741, 0, 0.25]], "relaxed_in": "r²SCAN", "starting_structure": "a guess, made by putting other elements into another crystal's structure, and relaxing or resizing it with learned potentials"}, "values": {"conductivity_W_per_m_K": 2.7, "conductivity_by_axis_W_per_m_K": {"a": 2.2, "b": 2.2, "c": 3.6}, "isotopically_pure_conductivity_W_per_m_K": 2.7, "conductivity_in_100_nm_grains_W_per_m_K": 2.1, "conductivity_by_axis_within_one_100_nm_grain_W_per_m_K": {"a": 1.6, "b": 1.6, "c": 3.0}, "frequency_below_which_heat_is_carried_in_100_nm_grains_cm-1": {"50%": 67, "90%": 218}, "percent_of_heat_by_the_lowest_three_branches_in_100_nm_grains": 59, "lattice_thermal_diffusivity_mm2_per_s": 1.5, "isochoric_heat_capacity_MJ_per_m3_K": 1.72, "heat_carriers": {"median_free_path_nm": 24, "median_speed_km_per_s": 3.0, "median_lifetime_ps": 7.1, "percent_of_heat_capacity_that_carries_half_the_heat": 0.88}, "frequency_below_which_heat_is_carried_cm-1": {"50%": 59, "90%": 182}, "percent_of_heat_by_frequency_cm-1": {"0 to 50": 44, "50 to 100": 31, "100 to 150": 8, "150 to 200": 9, "200 to 250": 2, "250 to 300": 1, "300 to 350": 1, "over 350": 4}, "percent_of_heat_by_branch": {"1": 19, "2": 24, "3": 25, "4": 2, "5": 1, "6": 2, "7 to 66": 27}, "modes_that_carry_the_most_heat": [{"branch": 3, "at": "q = (1/5, 0, 0)", "equivalent_wavevectors": 6, "frequency_cm-1": 37, "speed_km_per_s": 5.4, "lifetime_ps": 16, "percent_of_heat": 5.4}, {"branch": 3, "at": "q = (0, 0, 1/5)", "equivalent_wavevectors": 2, "frequency_cm-1": 33, "speed_km_per_s": 6.0, "lifetime_ps": 29, "percent_of_heat": 3.2}, {"branch": 2, "at": "q = (1/5, 0, 0)", "equivalent_wavevectors": 6, "frequency_cm-1": 22, "speed_km_per_s": 3.3, "lifetime_ps": 23, "percent_of_heat": 2.9}, {"branch": 3, "at": "q = (1/5, 0, 1/5)", "equivalent_wavevectors": 6, "frequency_cm-1": 46, "speed_km_per_s": 5.0, "lifetime_ps": 12, "percent_of_heat": 2.9}, {"branch": 1, "at": "q = (1/5, 0, 0)", "equivalent_wavevectors": 6, "frequency_cm-1": 21, "speed_km_per_s": 3.0, "lifetime_ps": 26, "percent_of_heat": 2.8}, {"branch": 3, "at": "q = (0, 1/5, 1/5)", "equivalent_wavevectors": 6, "frequency_cm-1": 45, "speed_km_per_s": 5.0, "lifetime_ps": 12, "percent_of_heat": 2.7}, {"branch": 2, "at": "q = (1/5, 0, 1/5)", "equivalent_wavevectors": 6, "frequency_cm-1": 32, "speed_km_per_s": 3.7, "lifetime_ps": 20, "percent_of_heat": 2.6}, {"branch": 2, "at": "q = (0, 1/5, 1/5)", "equivalent_wavevectors": 6, "frequency_cm-1": 32, "speed_km_per_s": 3.6, "lifetime_ps": 20, "percent_of_heat": 2.5}], "heat_capacity_weighted_anharmonic_linewidth_percent_of_frequency": 2.7, "cubic_forces_at_classical_thermal_displacements_percent_of_harmonic": 15, "four_phonon_percent_of_heat_carrying_phonons_scattering": 9, "tunnelling_percent_of_conductivity": 13}, "ground_state": {"method": "r²SCAN", "program": "dft", "energy_above_hull_meV_per_atom": 0, "magnetic_order": "none"}, "notes_on_the_results": {"notes": ["The conductivity would be 9% higher without four-phonon scattering, and 1% higher in the relaxation-time approximation.", "Our own correction for the longest sound waves, which phono3py's mesh samples poorly, gives 11% of the conductivity.", "The grains' walls are taken to scatter every phonon. The conductivity in grains includes 0.36 W/(m K) of tunnelling, which was calculated again with the walls' scattering added to the modes' widths. The values by axis within one grain include tunnelling.", "Tunnelling isn't calculated again for the mean values without four-phonon scattering and with one isotope of each element, but is held at 0.35 W/(m K).", "By the fitted force constants, the lowest optical mode at Γ is 99 cm⁻¹, with 50% of its kinetic energy on Ca and 46% on Se; and the lowest mode of the waves that double the cell, at q = (1/2, 0, 1/2), is 61 cm⁻¹, moving the atoms mostly perpendicular to c, with 51% of its kinetic energy on Ca and 45% on Se. A mode can be low because its atoms are heavy, so these shares needn't show which atom is held most loosely.", "A separate calculation of its harmonic spectrum, by frozen waves, found no imaginary mode at its own wavevectors."]}, "run_times": {"this_property": ["Drawing of randomly displaced supercells: 2 s on 4 vCPUs (AMD EPYC).", "r²SCAN single point, 68 runs: from 11 s (66 atoms, 4 k-points) to 40 s (110 atoms, 4 k-points) on 16 vCPUs, summing to 25 min.", "r²SCAN DFPT permittivity and Born charges with their ground state (22 atoms, 54 k-points, further k-points of its own for the field's response): 52 s on 16 vCPUs (AMD EPYC).", "phono3py and FourPhonon, phonon Boltzmann transport with three-phonon scattering and randomly sampled four-phonon processes, after a fit of force constants to given forces (22 atoms, 375 three-phonon q-points): 5.9 min on 16 vCPUs (AMD EPYC).", "Together these used 8.5 vCPU-hours."]}}